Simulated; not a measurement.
{"property": "binding of a point defect to a dislocation", "host": "Ru", "host_structure": "hcp", "dislocation": "prismatic ⟨a⟩ edge dislocation", "burgers_vector": "1/3⟨11-20⟩, 2.69 Å long", "line": "[0001]", "glide_plane": "{1-100}", "defect": "Sc in place of Ru", "series": ["Substitutes for Ru, and its vacancy, at the prismatic ⟨a⟩ edge dislocation in Ru, by defect", "Sc in place of Ru at the dislocations of Ru, by dislocation", "Substitutional Sc at the prismatic ⟨a⟩ edge dislocation in hcp elements, by host"], "definition": "The defect's energy in the perfect crystal less that at its best place found at the core, each over the same cell without it, so that a positive value means attraction. The defect is defined by the atoms added and removed, and may take any shape.", "cell": "A periodic cell of 648 atoms, 8.5 Å long along the line, has two straight dislocations of opposite sign. Each lies 21 Å from the nearest other, and the cell was strained to cancel its mean normal stresses across the line, which leaves shear stresses of up to 0.3 GPa. Like dislocations repeat every 37 Å on a glide plane, which makes a split or spread core narrower than a lone one. One dislocation takes the defect.", "method": "Plane-wave PAW DFT in our DFT code, at 0 K, with no vibrations or spin–orbit coupling. Every run has a cutoff of 330 eV (the middle of its fade, and below the program's default for many elements), with our DFT code's larger frozen core for Ru, and Gaussian smearing of 0.25 eV. PBEsol relaxed the structures, at its own lattice. The values in r²SCAN and RPBE are single points on those, scaled to each one's own volume. Each supercell's energy follows our DFT code's search for lower electronic states, magnetic ones included. The reference is a perfect supercell of 256 atoms with the same length along the line. Forces are under 0.02 eV/Å, with the atoms over 11 Å across the line from the defect held, on a 1×1×2 k-mesh that is shifted by a quarter step. Half-shifted meshes of 2×2×7 and 3×3×7 in the two cells, run from the same moments with no new search, change PBEsol's binding by -0.10 eV, which is added to each method's value. They also decide between places within 0.08 eV.", "search": "At the core the learned potential PET-MAD made 47 relaxations, from unlike sites and from random leaps. DFT relaxed 5 structures: the lowest of those and some sites picked for their strain or bonding. The perfect crystal was searched likewise, with 1 in DFT.", "known_errors": "This kind of calculation narrowly missed its check against measurements. r²SCAN gave 9 of 13 bindings within a factor of 1.5 (median error 18%), while H in Al, N in Fe, O in Ta and Ag in Al were 36 to 70% too weak. Differences between like cases had 13 of 16 signs right, but a median error of 53%, where 50% was allowed. That covers only the hosts Al, Fe, Ni, Cu, Ag, Ta and W. In a test with embedded-atom potentials, this cell bound a vacancy 27% more strongly in Mg and 57% more strongly in Zr than a cell over twice as wide. In 5 DFT repeats, a line at least half as long again changed the binding by 0.015 eV (3%) on average. In 11 random cases, a search twice as wide and from another seed changed none by over 0.03 eV (3%). On nine bindings in Al, Cu, Mo and W, eight of them in smaller cells, r²SCAN in VASP differed by 0.012 eV (2%) on average, and by at most 0.035 eV (9%). On 27 in Al, Nb and Ta it differed by 0.029 eV (4%) on average, and most for Fe, whose moments differed too: by 0.12 eV (14%) in Ta, and by 0.23 eV in Nb, where our DFT code found no binding. In 58 tests of r²SCAN, PBEsol and RPBE on small cells, these settings gave forces within 0.5% of those at 600 eV with the default cores.", "binding_energy_eV": {"PBEsol": 2.34, "r²SCAN": 2.35, "RPBE": 2.2}, "agreement": "All find attraction. They span 0.15 eV, or 7% of their mean size.", "by_place": {"about": "PBEsol's binding at each unlike place that it relaxed, on the relaxations' mesh, plus the finer meshes' change of the best place's binding. So the other rows can be 0.1 eV off.", "columns": ["x from the core's middle (Å)", "y", "the clean site's volume (% over the crystal's)", "nearest atoms", "binding (eV)"], "rows": [[-0.9, 1.3, 21.2, "12 Ru at 2.67–3.32 Å", 2.34], [2.0, 1.4, 13.3, "12 Ru at 2.67–3.26 Å", 1.98], [0.5, 2.0, 11.1, "9 Ru at 2.49–2.94 Å", 1.51], [16.1, 0.2, 0.0, "12 Ru at 2.68–2.75 Å", 0.0, "between the dislocations"], [0.5, -3.7, -5.0, "12 Ru at 2.60–2.71 Å", -0.34]]}, "structures_in_PBEsol": {"about": "Of the main states. Atoms are given in Å from the guest, with z along the line, and at the core y normal to {1-100}. The crystal's nearest neighbours are 2.66 Å apart. A Löwdin charge depends on its basis, and suits only a comparison of the two places.", "clean_core": {"atoms_unlike_the_crystal's_by_common_neighbour_analysis_in_4.25_ang_of_line": {"bcc": 1, "other": 9}}, "at_the_core": {"ang_from_the_core's_middle": 1.6, "side": "away from the extra half-plane (stretched)", "clean_site's_Voronoi_volume_percent_over_the_crystal's": 21.2, "nearest_atoms": "12 Ru at 2.67–3.32 Å", "ang_off_its_site": 0.23, "host_atoms_that_moved_over_0.3_bonds": 0, "Lowdin_charge_e": 0.36, "moment_added_to_the_cell_muB": 0.0, "atoms": ["Sc 0.00 0.00 0.00", "Ru 0.09 -2.67 0.00", "Ru -1.68 2.13 0.00", "Ru 1.76 2.08 0.00", "Ru -1.84 0.60 -2.16", "Ru -1.84 0.60 2.16", "Ru 1.89 0.56 2.16", "Ru 1.89 0.56 -2.16", "Ru -1.11 -1.77 -2.18", "Ru -1.11 -1.77 2.18", "Ru 1.31 -1.73 -2.15", "Ru 1.31 -1.73 2.15", "Ru -3.31 -0.12 0.00", "Ru 0.05 2.62 -2.09", "Ru 0.05 2.62 2.09", "Ru 3.44 -0.16 0.00", "Ru -2.41 -2.55 0.00", "Ru 2.59 -2.59 0.00"]}, "in_the_perfect_crystal": {"nearest_atoms": "12 Ru at 2.68–2.74 Å", "ang_off_its_site": 0.0, "host_atoms_that_moved_over_0.3_bonds": 0, "Lowdin_charge_e": 0.22, "moment_added_to_the_cell_muB": 0.0, "atoms": ["Sc 0.00 0.00 0.00", "Ru -1.37 -0.79 -2.17", "Ru -1.37 -0.79 2.17", "Ru 1.38 -0.79 -2.17", "Ru 0.01 1.59 -2.17", "Ru 0.01 1.58 2.17", "Ru 1.38 -0.79 2.17", "Ru 1.37 -2.37 0.00", "Ru -1.37 2.37 0.00", "Ru -1.37 -2.38 0.00", "Ru -2.74 0.00 0.00", "Ru 1.38 2.37 0.00", "Ru 2.74 0.01 0.00", "Ru 0.00 -3.09 -2.12", "Ru -2.68 1.55 -2.12", "Ru 0.00 -3.09 2.12", "Ru -2.68 1.55 2.12", "Ru 2.69 1.55 -2.12", "Ru 2.69 1.55 2.12"]}}, "run_times": ["PBEsol relaxation of the host alone in the dipole's cell, with a search for lower electronic states, in our DFT code (648 atoms): 195 s on one H200.", "a search of a defect's sites and shapes, with the learned potential PET-MAD, 2 runs (256 to 648 atoms): 78 to 220 s each on 16 vCPUs (AMD EPYC).", "PBEsol relaxation of the defect in the dipole's cell, with a search for lower electronic states, in our DFT code, 5 runs (648 atoms): 159 to 172 s each on one H100.", "PBEsol single point of the host alone in the dipole's cell, on a finer mesh, in our DFT code (648 atoms): 81 s on one H200.", "PBEsol single point of the defect in the dipole's cell, on a finer mesh, in our DFT code (648 atoms): 81 s on one H200.", "r²SCAN single point of the defect in the dipole's cell, with a search for lower electronic states, in our DFT code (648 atoms): 281 s on one H200.", "r²SCAN single point of the host alone in the dipole's cell, with a search for lower electronic states, in our DFT code (648 atoms): 259 s on one H200.", "RPBE single point of the defect in the dipole's cell, with a search for lower electronic states, in our DFT code (648 atoms): 141 s on one H200.", "RPBE single point of the host alone in the dipole's cell, with a search for lower electronic states, in our DFT code (648 atoms): 136 s on one H200.", "PBEsol relaxation of the host alone in the perfect supercell, with a search for lower electronic states, in our DFT code (256 atoms): 602 s on 16 vCPUs (AMD EPYC).", "PBEsol relaxation of the defect in the perfect supercell, with a search for lower electronic states, in our DFT code (256 atoms): 1,069 s on 16 vCPUs (AMD EPYC).", "PBEsol single point of the host alone in the perfect supercell, on a finer mesh, in our DFT code (256 atoms): 25 s on one H200.", "PBEsol single point of the defect in the perfect supercell, on a finer mesh, in our DFT code (256 atoms): 32 s on one H100.", "r²SCAN single point of the defect in the perfect supercell, with a search for lower electronic states, in our DFT code (256 atoms): 1,801 s on 16 vCPUs (AMD EPYC).", "r²SCAN single point of the host alone in the perfect supercell, with a search for lower electronic states, in our DFT code (256 atoms): 907 s on 16 vCPUs (AMD EPYC).", "RPBE single point of the defect in the perfect supercell, with a search for lower electronic states, in our DFT code (256 atoms): 1,128 s on 16 vCPUs (AMD EPYC).", "RPBE single point of the host alone in the perfect supercell, with a search for lower electronic states, in our DFT code (256 atoms): 582 s on 16 vCPUs (AMD EPYC)."]}